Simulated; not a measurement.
{"material": "P6₃/mmc Hf(0001) on P2₁/m ZrSe₃(001)", "family": "metals on semiconductors and insulators", "design": {"substrate": "ZrSe3", "film": "Hf", "fit": 1}, "method": "One abrupt interface between two stoichiometric slabs in vacuum, at 0 K, with the film strained to the substrate. Indices are on the axes of each space group's standard setting. Each crystal was relaxed beforehand in r²SCAN+rVV10 in VASP. The learned potential PET-MAD ranked its faces and endings, and with D3 chose the arrangement, and but for magnetic metals and some other magnets set the film's thinning and inner displacements and each slab's far face, which DFT holds as they are. r²SCAN+rVV10 in our DFT code (PAW, 480 eV, dipole correction) relaxed up to 6 Å on each side of the interface, and the same atoms of each slab alone, for up to three pairs of endings. The values are those of the pair with the highest work of separation less the cost of its two cuts, which is the potential's less what the bare slabs gain in DFT. Band edges are those of the unstrained bulk crystals in HSE06, plus any spin–orbit shift from r²SCAN in VASP, lined up by the atoms' potentials in each slab's middle, and followed to the interface along any field there.", "check_against_measurements": {"summary": "The barriers were compared with published measurements on 249 pairs, whatever face was measured and with a pair's two barriers related by its measured gap, and were 0.45 eV off for electrons and 0.53 for holes (root mean square), with the largest misses on wide gaps. Their differences between two substrates under one metal beat predicting none, though for electrons only narrowly without the gaps of over 5 eV, but those between two metals on one substrate didn't: they were 0.44 eV off against 0.38, though 70% of those measured at 0.2 eV or more had the right sign. The works were compared with those of 62 pairs, mostly from liquid drops on ceramics or glass and then raised by 28% (the median by which the solid metals' calculated surface energies exceed their liquids' measured surface tensions), and were 0.76 J/m² too high on average, most of all on nitrides, SiC and diamond, and their differences were worse than predicting none (1.04 against 0.54 J/m²). The dipole is unchecked. Where two metals' barriers were calculated to differ by 0.65 eV or more, the measured difference was typically a third of that, so a ranking of metals is the calculation's, and may not hold in real contacts. The 25 electron barriers that were calculated at 0.6 eV or less, with 1.5 eV or more for holes, were 0.5 eV too low on average. About a fifth of the library was added after this comparison: most of its magnets, ordered alloys and semimetals, every crystal of over 24 atoms, and those with Pr, Nd or a noble gas. Eleven electron barriers with those metals, seven of them Cr's, were then 0.77 eV off, or 0.43 without Cr on BN, which was 2.2 eV too low. Three more were stopped unfinished.", "properties": {"electron barrier": {"bar": "missed, with an error in a change of substrate of 0.63 eV, against a bar of 0.40 and 1.31 for predicting no change", "least_change_taken_as_resolved": "0.65 eV"}, "hole barrier": {"bar": "missed, with an error in a change of substrate of 0.80 eV, against a bar of 0.40 and 1.71 for predicting no change", "least_change_taken_as_resolved": "0.8 eV"}}, "failed": {"a barrier's change between two metals on one substrate": "an error of 0.44 eV, against a bar of 0.40 and 0.38 for predicting no change", "work of separation": "an error in a change of 1.04 J/m², against a bar of 0.45 and 0.54 for predicting no change"}}, "known_limit": "Against measurements of liquid metals on crystals with a gap, this method's works of separation did worse than predicting no change. They are those of ideal, clean faces, and can be many times the measured ones, above all on diamond, SiC and nitrides.", "warnings": ["Nothing tests how far the two crystals would react in time, or whether this interface could be grown. Other faces, endings or oxygen contents can give very different values."], "caution": "Some of these results are doubtful; see the notes after them.", "substrate": {"formula": "ZrSe3", "space_group": "P2_1/m", "lattice_lengths_A": [5.418, 3.761, 9.544], "face": "(001)", "cells_in_the_ending": 1, "outer_planes_before_relaxing": "Se₂, Zr at 1.7 Å, Se at 2.6 Å", "on_the_relaxed_bare_face": "each element's outermost atom lies at a depth of 0.0 Å for Se and 1.6 Å for Zr", "hse06_gap_eV": 0.95, "r2scan_rvv10_gap_without_spin_orbit_coupling_eV": 0.56, "spin_orbit_coupling_included": true, "bare_ionisation_energy_eV": 5.7, "bare_electron_affinity_eV": 4.75}, "film": {"formula": "Hf", "space_group": "P6_3/mmc", "lattice_lengths_A": [3.183, 3.183, 5.022], "face": "(0001)", "cells_in_the_ending": 1, "outer_planes_before_relaxing": "Hf, Hf at 2.5 Å", "note": "The lattice lengths are the unstrained crystal's, and the bare levels the strained film's.", "bare_work_function_eV": 4.68}, "fit": "12 cells of Hf(0001) on 5 of ZrSe₃(001), with [1-210] along [120], in 101.9 Å² and 180 atoms; the film is strained by −0.1% and −3.2% in the plane and +0.6% along its normal", "values": {"electron_barrier_eV": 0.01, "hole_barrier_eV": 0.94, "work_of_separation_J_per_m2": 3.0, "shortest_distance_across_A": 2.53, "interface_dipole_eV": -0.08}, "standard_errors": {"electron_barrier_eV": 0.2, "hole_barrier_eV": 0.2, "interface_dipole_eV": 0.2}, "definitions": {"electron_barrier_eV": "The substrate's conduction edge less the Fermi level.", "hole_barrier_eV": "The Fermi level less the substrate's valence edge.", "work_of_separation_J_per_m2": "The energy to part the interface into two relaxed slabs, with the film still strained.", "shortest_distance_across_A": "The shortest distance between an atom of the substrate and one of the film.", "interface_dipole_eV": "How far joining raises the film's levels against the substrate's, from where a common vacuum level puts them.", "standard_errors": "Rough allowances for tied endings, a field in a slab, charge in r²SCAN's bands or a semimetal's gap on the k-mesh. They aren't statistical, and leave out the method's own error."}, "search": ["the learned potential PET-MAD, with D3's dispersion, relaxed 32 placings, and has a work of separation of 3.13 J/m² for this one", "ZrSe₃ ends, before relaxing and in one cell of its face, in Se₂, Zr at 1.7 Å, Se at 2.6 Å", "Hf ends, before relaxing and in one cell of its face, in Hf, Hf at 2.5 Å"], "other_endings": [], "bonding": "shortest distance across 2.53 Å (Hf–Se, the film's atom first); contacts within 1.17 times their covalent radii and 0.7 Å of both atoms' shortest: Hf–Se 29.4 per nm² at 2.53–2.84 Å", "structure": {"cell_A": [[-7.522, 5.418, 0.0], [-3.761, -10.835, 0.0], [0.0, 0.0, 50.4]], "symbols": "Se Se Zr Se Se Zr Se Se Se Se Zr Se Se Zr Se Se Se Se Zr Se Se Zr Se Se Se Se Zr Se Se Zr Se Se Se Se Zr Se Se Zr Se Se Se Se Zr Se Se Zr Se Se Se Se Zr Se Se Zr Se Se Se Se Zr Se Se Zr Se Se Se Se Zr Se Se Zr Se Se Se Se Zr Se Se Zr Se Se Se Se Zr Se Se Zr Se Se Se Se Zr Se Se Zr Se Se Se Se Zr Se Se Zr Se Se Se Se Zr Se Se Zr Se Se Se Se Zr Se Se Zr Se Se Hf Hf Hf Hf Hf Hf Hf Hf Hf Hf Hf Hf Hf Hf Hf Hf Hf Hf Hf Hf Hf Hf Hf Hf Hf Hf Hf Hf Hf Hf Hf Hf Hf Hf Hf Hf Hf Hf Hf Hf Hf Hf Hf Hf Hf Hf Hf Hf Hf Hf Hf Hf Hf Hf Hf Hf Hf Hf Hf Hf", "substrate_atoms": 120, "positions_from_the_learned_potential_A": [[-6.58, -0.19, 6.51], [-6.59, -3.26, 6.53], [-4.7, -4.44, 8.15], [-4.7, -1.73, 9.14], [-6.58, -4.44, 10.14], [-6.58, -1.73, 11.12], [-4.7, -2.93, 12.73], [-4.7, -0.57, 12.78], [-6.58, -4.36, 15.96], [-6.58, -2.01, 16.02], [-4.7, -3.21, 17.63], [-4.7, -0.49, 18.6], [-6.58, -3.21, 19.61], [-6.58, -0.5, 20.59], [-4.7, -1.69, 22.19], [-4.7, -4.76, 22.25], [-6.58, -3.13, 25.43], [-6.58, -0.77, 25.48], [-4.7, -1.97, 27.09], [-4.67, -4.7, 28.05], [-6.59, -2.01, 29.05], [-6.76, -4.76, 29.71], [-5.03, -0.96, 31.69], [-5.44, -4.22, 31.85], [-10.34, -5.6, 6.51], [-6.59, 2.16, 6.53], [-4.7, 0.98, 8.15], [-8.46, -7.15, 9.14], [-6.58, 0.98, 10.14], [-6.58, 3.69, 11.12], [-4.7, 2.49, 12.73], [-8.46, -5.99, 12.78], [-6.58, 1.06, 15.96], [-6.58, 3.41, 16.02], [-4.7, 2.21, 17.63], [-8.46, -5.91, 18.6], [-6.58, 2.21, 19.61], [-10.34, -5.91, 20.59], [-8.46, -7.11, 22.19], [-4.7, 0.66, 22.25], [-6.58, 2.29, 25.43], [-6.58, 4.64, 25.48], [-8.46, -7.39, 27.09], [-4.48, 0.73, 28.05], [-6.54, 3.4, 29.07], [-6.3, 0.69, 29.89], [-8.37, -5.54, 31.75], [-4.74, 2.16, 31.67], [-2.82, -0.19, 6.51], [-2.83, -3.26, 6.53], [-8.47, 0.98, 8.15], [-0.94, -1.73, 9.14], [-2.82, -4.44, 10.14], [-2.82, -1.73, 11.12], [-8.46, 2.49, 12.73], [-0.94, -0.57, 12.78], [-2.82, -4.36, 15.96], [-2.82, -2.01, 16.02], [-8.46, 2.21, 17.63], [-0.94, -0.49, 18.6], [-2.82, -3.21, 19.61], [-2.82, -0.5, 20.59], [-0.94, -1.69, 22.19], [-8.46, 0.66, 22.25], [-2.82, -3.13, 25.43], [-2.82, -0.77, 25.48], [-0.94, -1.97, 27.09], [-8.42, 0.73, 28.13], [-2.82, -2.0, 29.1], [-2.83, -4.62, 29.97], [-7.62, 4.13, 31.9], [-2.73, -2.86, 32.14], [-6.58, -5.6, 6.51], [-6.59, -8.68, 6.53], [-4.7, -9.86, 8.15], [-4.7, -7.15, 9.14], [-2.82, 0.98, 10.14], [-6.58, -7.15, 11.12], [-4.7, -8.35, 12.73], [-4.7, -5.99, 12.78], [-2.82, 1.06, 15.96], [-6.58, -7.43, 16.02], [-4.7, -8.62, 17.63], [-4.7, -5.91, 18.6], [-6.58, -8.63, 19.61], [-6.58, -5.91, 20.59], [-4.7, -7.11, 22.19], [-0.94, 0.66, 22.25], [-6.58, -8.55, 25.43], [-6.58, -6.19, 25.48], [-4.7, -7.39, 27.09], [-1.03, 0.68, 28.25], [-6.57, -7.37, 29.13], [-2.93, 0.55, 30.32], [-3.16, -6.15, 32.14], [-4.88, -8.88, 31.73], [-2.82, -5.6, 6.51], [-10.35, -3.26, 6.53], [-8.47, -4.44, 8.15], [-8.46, -1.73, 9.14], [-10.34, -4.44, 10.14], [-2.82, -7.15, 11.12], [-8.46, -2.93, 12.73], [-8.46, -0.57, 12.78], [-10.34, -4.36, 15.96], [-2.82, -7.43, 16.02], [-8.46, -3.21, 17.63], [-8.46, -0.49, 18.6], [-10.34, -3.21, 19.61], [-2.82, -5.91, 20.59], [-8.46, -1.69, 22.19], [-8.46, -4.76, 22.25], [-10.34, -3.13, 25.43], [-2.82, -6.19, 25.48], [-8.46, -1.97, 27.09], [-8.73, -4.66, 28.06], [-2.82, -7.39, 29.13], [-10.5, -4.76, 30.18], [-7.89, 0.79, 31.92], [-8.17, -2.45, 31.97], [-6.21, -2.51, 43.89], [-7.21, -4.0, 41.45], [-6.22, -2.53, 38.88], [-7.16, -3.97, 36.24], [-6.2, -2.47, 33.7], [-6.53, -5.67, 43.89], [-7.53, -7.16, 41.45], [-6.53, -5.69, 38.88], [-7.53, -7.15, 36.26], [-6.55, -5.72, 33.79], [-3.08, 2.01, 43.89], [-4.08, 0.52, 41.45], [-3.08, 1.99, 38.88], [-4.08, 0.54, 36.32], [-3.05, 1.97, 33.73], [-3.39, -1.15, 43.89], [-4.39, -2.64, 41.45], [-3.4, -1.17, 38.88], [-4.39, -2.61, 36.31], [-3.38, -1.07, 33.86], [-3.71, -4.31, 43.89], [-4.7, -5.8, 41.45], [-3.71, -4.33, 38.88], [-4.72, -5.81, 36.37], [-3.75, -4.35, 33.97], [-4.02, -7.47, 43.89], [-5.02, -8.97, 41.45], [-4.02, -7.49, 38.88], [-5.05, -9.0, 36.4], [-4.12, -7.57, 33.99], [-0.57, 0.2, 43.89], [-1.57, -1.29, 41.45], [-0.58, 0.18, 38.88], [-1.57, -1.31, 36.35], [-0.63, 0.25, 33.89], [-8.41, 2.46, 43.89], [-1.88, -4.45, 41.45], [-8.41, 2.44, 38.88], [-1.87, -4.47, 36.35], [-8.39, 2.47, 33.9], [-8.72, -0.7, 43.89], [-9.72, -2.19, 41.45], [-8.73, -0.72, 38.88], [-9.72, -2.22, 36.35], [-8.74, -0.74, 33.9], [-9.03, -3.86, 43.89], [-10.03, -5.35, 41.45], [-9.04, -3.88, 38.88], [-10.03, -5.4, 36.3], [-9.06, -3.94, 33.88], [-5.59, 3.81, 43.89], [-6.59, 2.32, 41.45], [-5.59, 3.79, 38.88], [-6.55, 2.31, 36.28], [-5.6, 3.77, 33.69], [-5.9, 0.65, 43.89], [-6.9, -0.84, 41.45], [-5.9, 0.63, 38.88], [-6.86, -0.82, 36.26], [-5.87, 0.67, 33.68]], "relaxed_positions_A": [[-6.58, -0.19, 6.51], [-6.59, -3.26, 6.53], [-4.7, -4.44, 8.15], [-4.7, -1.73, 9.14], [-6.58, -4.44, 10.14], [-6.58, -1.73, 11.12], [-4.7, -2.93, 12.73], [-4.7, -0.57, 12.78], [-6.58, -4.36, 15.96], [-6.58, -2.01, 16.02], [-4.7, -3.21, 17.63], [-4.7, -0.49, 18.6], [-6.58, -3.21, 19.61], [-6.58, -0.5, 20.59], [-4.7, -1.69, 22.19], [-4.7, -4.76, 22.25], [-6.58, -3.13, 25.43], [-6.58, -0.77, 25.48], [-4.7, -1.97, 27.09], [-4.62, -4.7, 28.02], [-6.59, -2.02, 29.04], [-6.73, -4.78, 29.65], [-5.04, -0.97, 31.67], [-5.43, -4.23, 31.77], [-10.34, -5.6, 6.51], [-6.59, 2.16, 6.53], [-4.7, 0.98, 8.15], [-8.46, -7.15, 9.14], [-6.58, 0.98, 10.14], [-6.58, 3.69, 11.12], [-4.7, 2.49, 12.73], [-8.46, -5.99, 12.78], [-6.58, 1.06, 15.96], [-6.58, 3.41, 16.02], [-4.7, 2.21, 17.63], [-8.46, -5.91, 18.6], [-6.58, 2.21, 19.61], [-10.34, -5.91, 20.59], [-8.46, -7.11, 22.19], [-4.7, 0.66, 22.25], [-6.58, 2.29, 25.43], [-6.58, 4.64, 25.48], [-8.46, -7.39, 27.09], [-4.45, 0.73, 28.08], [-6.56, 3.39, 29.06], [-6.28, 0.65, 29.88], [-8.42, -5.47, 31.71], [-4.71, 2.18, 31.65], [-2.82, -0.19, 6.51], [-2.83, -3.26, 6.53], [-8.47, 0.98, 8.15], [-0.94, -1.73, 9.14], [-2.82, -4.44, 10.14], [-2.82, -1.73, 11.12], [-8.46, 2.49, 12.73], [-0.94, -0.57, 12.78], [-2.82, -4.36, 15.96], [-2.82, -2.01, 16.02], [-8.46, 2.21, 17.63], [-0.94, -0.49, 18.6], [-2.82, -3.21, 19.61], [-2.82, -0.5, 20.59], [-0.94, -1.69, 22.19], [-8.46, 0.66, 22.25], [-2.82, -3.13, 25.43], [-2.82, -0.77, 25.48], [-0.94, -1.97, 27.09], [-8.42, 0.71, 28.13], [-2.82, -2.03, 29.11], [-2.83, -4.64, 30.02], [-7.77, 4.22, 31.84], [-2.75, -2.88, 32.14], [-6.58, -5.6, 6.51], [-6.59, -8.68, 6.53], [-4.7, -9.86, 8.15], [-4.7, -7.15, 9.14], [-2.82, 0.98, 10.14], [-6.58, -7.15, 11.12], [-4.7, -8.35, 12.73], [-4.7, -5.99, 12.78], [-2.82, 1.06, 15.96], [-6.58, -7.43, 16.02], [-4.7, -8.62, 17.63], [-4.7, -5.91, 18.6], [-6.58, -8.63, 19.61], [-6.58, -5.91, 20.59], [-4.7, -7.11, 22.19], [-0.94, 0.66, 22.25], [-6.58, -8.55, 25.43], [-6.58, -6.19, 25.48], [-4.7, -7.39, 27.09], [-1.06, 0.68, 28.24], [-6.57, -7.37, 29.12], [-2.9, 0.48, 30.45], [-3.17, -6.18, 32.15], [-4.92, -8.8, 31.73], [-2.82, -5.6, 6.51], [-10.35, -3.26, 6.53], [-8.47, -4.44, 8.15], [-8.46, -1.73, 9.14], [-10.34, -4.44, 10.14], [-2.82, -7.15, 11.12], [-8.46, -2.93, 12.73], [-8.46, -0.57, 12.78], [-10.34, -4.36, 15.96], [-2.82, -7.43, 16.02], [-8.46, -3.21, 17.63], [-8.46, -0.49, 18.6], [-10.34, -3.21, 19.61], [-2.82, -5.91, 20.59], [-8.46, -1.69, 22.19], [-8.46, -4.76, 22.25], [-10.34, -3.13, 25.43], [-2.82, -6.19, 25.48], [-8.46, -1.97, 27.09], [-8.75, -4.67, 28.04], [-2.81, -7.4, 29.14], [-10.57, -4.77, 30.17], [-7.9, 0.84, 31.88], [-8.11, -2.39, 31.98], [-6.24, -2.49, 43.87], [-7.24, -3.98, 41.43], [-6.24, -2.51, 38.86], [-7.2, -3.95, 36.24], [-6.2, -2.47, 33.75], [-6.55, -5.65, 43.87], [-7.55, -7.14, 41.43], [-6.56, -5.67, 38.86], [-7.57, -7.13, 36.21], [-6.57, -5.69, 33.76], [-3.1, 2.03, 43.87], [-4.1, 0.53, 41.43], [-3.11, 2.01, 38.86], [-4.11, 0.55, 36.3], [-3.07, 1.97, 33.78], [-3.42, -1.13, 43.87], [-4.42, -2.63, 41.43], [-3.42, -1.15, 38.86], [-4.42, -2.58, 36.32], [-3.4, -1.07, 33.86], [-3.73, -4.29, 43.87], [-4.73, -5.79, 41.43], [-3.73, -4.31, 38.86], [-4.78, -5.81, 36.37], [-3.79, -4.35, 34.0], [-4.04, -7.46, 43.87], [-5.04, -8.95, 41.43], [-4.05, -7.48, 38.86], [-5.08, -8.99, 36.41], [-4.14, -7.56, 34.03], [-0.59, 0.22, 43.87], [-1.59, -1.27, 41.43], [-0.6, 0.2, 38.86], [-1.61, -1.29, 36.36], [-0.68, 0.28, 33.92], [-8.43, 2.48, 43.87], [-1.91, -4.43, 41.43], [-8.44, 2.46, 38.86], [-1.9, -4.46, 36.36], [-8.41, 2.48, 33.92], [-8.74, -0.68, 43.87], [-9.74, -2.17, 41.43], [-8.75, -0.7, 38.86], [-9.74, -2.2, 36.34], [-8.74, -0.72, 33.91], [-9.06, -3.84, 43.87], [-10.06, -5.33, 41.43], [-9.06, -3.86, 38.86], [-10.05, -5.39, 36.26], [-9.08, -3.88, 33.86], [-5.61, 3.83, 43.87], [-6.61, 2.34, 41.43], [-5.62, 3.81, 38.86], [-6.56, 2.34, 36.25], [-5.64, 3.82, 33.65], [-5.92, 0.67, 43.87], [-6.92, -0.82, 41.43], [-5.93, 0.65, 38.86], [-6.88, -0.78, 36.25], [-5.88, 0.69, 33.68]], "largest_force_eV_per_A": 0.043}, "notes_on_the_results": {"warnings": ["The Fermi level has reached r²SCAN's own conduction band, whose carriers hold it back, so the barriers are less sure. The edges are read just behind the relaxed atoms.", "The joined cell has rearranged, moving an atom of Se in ZrSe₃ by 2.0 Å, and another search could end elsewhere.", "The crystals have begun to react or mix, and the values include that. These atoms have lost at least half of their shortest bonds to their own crystal, and are bonded to the other: 3 Se of ZrSe₃ (from Se to Hf)."]}, "run_times": ["structure search with the learned potential PET-MAD and D3 (180 atoms): 421 s on 16 vCPUs (AMD EPYC).", "r²SCAN+rVV10 potentials and edges of a bulk crystal in our DFT code (8 atoms): 10 s on 16 vCPUs (AMD EPYC).", "HSE06 band edges of a bulk crystal in our DFT code (8 atoms): 9 s on 16 vCPUs (AMD EPYC).", "r²SCAN+rVV10 relaxation of a slab in our DFT code, 2 runs (120 to 180 atoms): 177 to 1,377 s each on 16 vCPUs (AMD EPYC).", "r²SCAN+rVV10 single point of a slab in our DFT code (180 atoms): 678 s on 60 vCPUs (Intel Xeon).", "r²SCAN+rVV10 single point of a slab in our DFT code, 2 runs (60 to 120 atoms): 200 to 242 s each on 16 vCPUs (AMD EPYC, Intel Xeon).", "r²SCAN+rVV10 relaxation of a slab in our DFT code (60 atoms): 222 s on 16 vCPUs (AMD EPYC)."]}